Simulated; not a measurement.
{"formula": "Rb2GdF5", "space_group": "Pnma", "property": "orbital make-up of the electronic states", "method": {"name": "r²SCAN, with Löwdin's projections of the states", "program": "our DFT code", "known_error": "In our tests on 61 crystals, our DFT code and VASP agreed within 0.05 eV on a centre and 1 point on a share nine times in ten, but another choice of orbitals often changes a share by 10 to 60% of itself, and typically moves a centre by 0.1 eV, or by 0.3 for an early metal's d and 0.7 for a metal's p."}, "notes": ["Our DFT code projects the states on free atoms' orbitals, made orthogonal by Löwdin's method, and our own script averages over energy, so counts and shares are approximate.", "A shell's centre is the mean energy of the middle 80% of its filled states, over all its element's atoms, and its marks are the means around their 10% and 90% points. Its count includes its share of the bonds, so a formally empty shell has one too.", "What a shell has below the lowest energy that is counted, as in the 2s bands of N, O and F, is left out, so its count can be short.", "r²SCAN puts Gd's filled 4f states about 3 eV too high, and its empty ones too low.", "Energies are from the valence-band top, and states are counted down to −12 eV, or −17 for Rb 4p. A shell may have gaps between its marks, so its centre is a mean and needn't be a level. Weight in a distant band can pull a mark far out, and the centre too.", "The shares of the highest filled and the lowest empty state are means over any states that are degenerate with them. Those within 0.3 eV can differ, since a flatter band nearby can outweigh that state.", "The rest of the states lies in shells that aren't named, such as most elements' outer s, or in no orbital, as between the atoms. Most metals' empty p shells aren't projected on, so their neighbours' counts and shares take in part of that weight.", "The d shell of Gd is wide enough to take in part of the neighbours' states, so its weight in the filled states can be too high.", "These states are calculated without spin–orbit coupling, which would split Gd 4f and Rb 4p.", "The remaining notes are on the crystal's structure and ground state.", "The gap of a halide in r²SCAN is typically 25 to 35% too narrow, by our tests.", "r²SCAN can choose the wrong magnetic order, or give one to a crystal that really has none."], "caution": "The crystal's structure or ground state is in some doubt; see the notes after the results.", "values": {"filled_shells": {"Rb 4p": {"electrons_per_atom": 6.0, "centre_eV": -7.06, "lower_mark_eV": -7.3, "upper_mark_eV": -6.7}, "Gd 5d": {"electrons_per_atom": 1.0, "centre_eV": -2.02, "lower_mark_eV": -3.0, "upper_mark_eV": -1.1}, "Gd 4f": {"electrons_per_atom": 7.1, "centre_eV": -0.7, "lower_mark_eV": -1.5, "upper_mark_eV": -0.2}, "F 2p": {"electrons_per_atom": 5.7, "centre_eV": -1.25, "lower_mark_eV": -2.3, "upper_mark_eV": -0.4}}, "shares_within_0.3_eV_of_the_valence_band_top_percent": {"Gd 4f": 51, "F 2p": 48, "the rest": 1}, "shares_within_0.3_eV_of_the_conduction_band_bottom_percent": {"Gd 4f": 98, "F 2p": 1, "the rest": 1}, "shares_of_the_highest_filled_state_percent": {"F 2p": 50, "Gd 4f": 48, "the rest": 1}, "shares_of_the_lowest_empty_state_percent": {"Gd 4f": 98, "the rest": 2}, "other_spins_edge_below_the_valence_band_top_eV": 0.4, "other_spins_edge_above_the_conduction_band_bottom_eV": 0.76, "top_and_bottom_have_opposite_spins": true}, "structure": {"cell": {"a": 11.286, "b": 7.496, "c": 6.865}, "sites": [["Rb", "8d", 0.1705, 0.0031, 0.0387], ["Gd", "4c", 0.0026, 0.25, 0.5612], ["F", "4c", 0.014, 0.25, 0.8842], ["F", "4c", 0.1648, 0.25, 0.3757], ["F", "4c", 0.3124, 0.25, 0.8469], ["F", "8d", 0.0721, 0.5341, 0.6454]], "relaxed_in": "r²SCAN", "starting_structure": "a guess, made by putting other elements into another crystal's structure, and relaxing or resizing it with learned potentials"}, "ground_state": {"method": "r²SCAN", "program": "our DFT code", "energy_above_hull_meV_per_atom": 0, "magnetic_order": "ferromagnetic", "kind_of_order_is_decided_in_this_method": false}, "notes_on_the_results": {"notes": ["The highest energy at which Rb 4p holds most of the states is −6.61 eV, and the next band begins 3.90 eV above that.", "The remaining notes are on the crystal's structure and ground state.", "The magnetic order is undecided, since the lowest states are too close to rank with confidence."]}, "run_times": {"this_property": ["Our DFT code, r²SCAN single point with density of states (32 atoms, 48 k-points, 320-point k-mesh for the density of states, spin-polarised): 4.2 min on 16 vCPUs (Intel Xeon)."]}}